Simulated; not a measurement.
{"step": "RhCl(CO)2* + B* → Rh(CO)2* + BCl*", "face": "Rh(211)", "method": "r²SCAN+rVV10 single points in two plane-wave PAW programs, our DFT code and VASP 6.6.1 (at 600 eV, mostly on its GW or hard potentials, with real-space projectors and from a rough start in RPBE), on a saddle and the minima on its two sides, as rev-vdW-DF2 made them from a learned potential's path. They share the slab of 72 atoms, the k-mesh and the smearing. Both values are without spin, so that they can be compared. rev-vdW-DF2 found no moment at the saddle, though r²SCAN may have a lower, magnetic state. The minima needn't be the lowest states of the reactants and products, and a star marks what is adsorbed. This tests the programs, and says nothing of the functional's own error.", "bonded": {"before": "Rh to 3 Rh; C to 2 Rh; Cl to 1 Rh; B to 5 Rh", "top": "Rh to 3 Rh; C to 2 Rh; Cl to 1 Rh; B to 4 Rh", "after": "Rh to 3 Rh; C to 2 Rh; Cl to 1 Rh; B to 4 Rh"}, "top_above_the_minimum_before_it_eV": {"our DFT code": 0.344, "VASP": 0.341, "difference": "0.003 eV, 0.9% of their mean size"}, "top_above_the_minimum_after_it_eV": {"our DFT code": 0.063, "VASP": 0.061, "difference": "0.002 eV, of values near zero"}, "run_times": ["r²SCAN+rVV10 single point on a slab in our DFT code, with a search for lower electronic states, 3 runs (79 atoms): 173 to 263 s each on 16 vCPUs (AMD EPYC, Intel Xeon)."]}